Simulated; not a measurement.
{"series": "The size of a vacancy of Si in crystals with a gap, at the charge -1", "what_changes": "the host", "about": "These values are gathered from the members' own records, and the series may have further members that aren't given here. A pair of members is compared in the methods that have both. The methods disagree on it if two put it in opposite orders, each by more than any stated margin, and it's otherwise too close to tell if one is within that margin. Signs are counted likewise. A percentage is null where the mean size is within the margin. Agreement between methods doesn't show that they're right.", "quantities": [{"quantity": "the relaxation volume with the Fermi level tied to the valence band's edge, in Å³", "methods_and_checks": ["Plane-wave PAW DFT, from supercells' stresses, with each method on its own lattice. Against measurements, and as a share of their mean size, HSE06 missed the volumes of 12 dopants in Si, Ge, GaAs and diamond by 20% on average, the pressure shifts of 16 levels in Si, Ge, GaAs and InP by 19%, and the traceless dipoles of 6 defects in Si and diamond by 26%, with every clear sign right. Most of those levels' shifts are largely the band's own. No other host was checked, and so no oxide or nitride."], "members": [{"member": "3C-SiC", "HSE06": 2.5, "DD-r²SCAN": 2.5, "r²SCAN": 2.5}, {"member": "4H-SiC", "HSE06": 2.4, "DD-r²SCAN": 2.5, "r²SCAN": 2.4}, {"member": "SiGe ordered as zinc blende", "note": "The search's lowest state in HSE06 had three unpaired electrons. A distorted one with a single unpaired electron was chosen by hand instead, as the likelier real state, so it needn't be HSE06's lowest.", "HSE06": -12.0, "DD-r²SCAN": -11.2, "r²SCAN": -11.7}, {"member": "silicon", "note": "The search's lowest state in HSE06 had three unpaired electrons. A distorted one with a single unpaired electron was chosen by hand instead, as the likelier real state, so it needn't be HSE06's lowest.", "HSE06": -22.2, "DD-r²SCAN": -20.6, "r²SCAN": -20.5}, {"member": "zircon-type HfSiO4", "HSE06": 4.5, "DD-r²SCAN": 3.7, "r²SCAN": 3.5, "HSEsol": 3.3}, {"member": "zircon-type ZrSiO4", "note": "The search had doubts of its own about this state, such as a rearranged host or a poor fit to a point charge.", "HSE06": 4.9, "DD-r²SCAN": 4.1, "r²SCAN": 3.9, "HSEsol": 3.7}, {"member": "β-Si3N4", "HSE06": -1.4, "DD-r²SCAN": -1.4, "r²SCAN": -1.3}], "agreement": {"margin": 0.7, "all methods": {"on_each_member's_sign": {"agree": 7, "disagree": 0}, "on_each_pair's_order": {"agree": 19, "disagree": 0, "too_close_to_tell": 2}}, "DD-r²SCAN against HSE06": {"on_each_member's_sign": {"agree": 7, "disagree": 0}, "on_each_pair's_order": {"agree": 19, "disagree": 0, "too_close_to_tell": 2}, "mean_difference": 0.129, "mean_absolute_difference_as_percent_of_the_mean_size": 8.2, "mean_absolute_difference_in_changes_between_members_as_percent_of_their_mean_size": 8.9}, "r²SCAN against HSE06": {"on_each_member's_sign": {"agree": 7, "disagree": 0}, "on_each_pair's_order": {"agree": 19, "disagree": 0, "too_close_to_tell": 2}, "mean_difference": 0.0143, "mean_absolute_difference_as_percent_of_the_mean_size": 8.2, "mean_absolute_difference_in_changes_between_members_as_percent_of_their_mean_size": 9.1}, "HSEsol against HSE06": {"on_each_member's_sign": {"agree": 2, "disagree": 0}, "on_each_pair's_order": {"agree": 0, "disagree": 0, "too_close_to_tell": 1}, "mean_difference": -1.2, "mean_absolute_difference_as_percent_of_the_mean_size": 25.5, "mean_absolute_difference_in_changes_between_members_as_percent_of_their_mean_size": null}}}]}